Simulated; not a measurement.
{"series": "Local modes of N_O in crystalline InGaZnO₄, with Ga and Zn ordered in rows, by charge", "what_changes": "the charge", "about": "These values are gathered from the members' own records, and the series may have further members that aren't given here. A pair of members is compared in the methods that have both. The methods disagree on it if two put it in opposite orders, each by more than any stated margin, and it's otherwise too close to tell if one is within that margin. Signs are counted likewise. A percentage is null where the mean size is within the margin. Agreement between methods doesn't show that they're right.", "quantities": [{"quantity": "the harmonic wavenumber of the highest local vibrational mode of the defect's light atoms and their neighbours, in cm⁻¹", "methods_and_checks": ["Plane-wave PAW DFT in VASP, by finite displacements, in cells of 64 to 224 sites. Each method relaxes the defect itself, on one fixed lattice. A mode counts as local only outside the host's phonon bands, so a defect with none may still vibrate faster than one whose mode lies in a gap between them. Another method's value is for the mode that is highest in r²SCAN, though it may not be that method's own highest. It's r²SCAN's value times their ratio, which may be from a smaller cell or fewer k-points. A small v is a vacancy. For modes of heavier atoms, r²SCAN passed a check against 45 measured lines in semiconductors, with none in an oxide. It found no mode for one. Its harmonic values of the rest were 2.0% off on average and 9% at worst, and its changes between defects in one host were 8% off, with the right sign in 269 of the 270 that were over 3%. HSE06 was about 2% off, and PBEsol and RPBE 3 to 4% too low."], "members": [{"member": "-1", "note": "In r²SCAN it lies 9% above the host's phonon bands. The light atom with the largest share is N (81%), which is nearest to Ga at 1.87 Å and Ga at 1.88 Å.", "r²SCAN": 762.0, "HSE06": 765.0, "PBEsol": 735.0, "RPBE": 751.0}, {"member": "0", "note": "In r²SCAN no such mode was found."}, {"member": "+4", "note": "In r²SCAN it lies 58% above the host's phonon bands. The light atom with the largest share is N (61%), which is nearest to O at 1.35 Å and O at 1.38 Å.", "r²SCAN": 1103.0, "HSE06": 1189.0, "PBEsol": 1093.0, "RPBE": 1073.0}], "agreement": {"margin": 10.0, "all methods": {"on_each_member's_sign": {"agree": 2, "disagree": 0}, "on_each_pair's_order": {"agree": 1, "disagree": 0}}, "HSE06 against r²SCAN": {"on_each_member's_sign": {"agree": 2, "disagree": 0}, "on_each_pair's_order": {"agree": 1, "disagree": 0}, "mean_difference": 44.5, "mean_absolute_difference_as_percent_of_the_mean_size": 4.8, "mean_absolute_difference_in_changes_between_members_as_percent_of_their_mean_size": 24.3}, "PBEsol against r²SCAN": {"on_each_member's_sign": {"agree": 2, "disagree": 0}, "on_each_pair's_order": {"agree": 1, "disagree": 0}, "mean_difference": -18.5, "mean_absolute_difference_as_percent_of_the_mean_size": 2.0, "mean_absolute_difference_in_changes_between_members_as_percent_of_their_mean_size": 5.0}, "RPBE against r²SCAN": {"on_each_member's_sign": {"agree": 2, "disagree": 0}, "on_each_pair's_order": {"agree": 1, "disagree": 0}, "mean_difference": -20.5, "mean_absolute_difference_as_percent_of_the_mean_size": 2.2, "mean_absolute_difference_in_changes_between_members_as_percent_of_their_mean_size": 5.6}}}]}